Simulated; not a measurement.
{"series": "Diffusion of Al along interfaces of Rh (fcc)", "what_changes": "the liner or cap", "about": "These values are gathered from the members' own records, and the series may have further members that aren't given here. A pair of members is compared in the methods that have both. The methods disagree on it if two put it in opposite orders, each by more than any stated margin, and it's otherwise too close to tell if one is within that margin. Signs are counted likewise. A percentage is null where the mean size is within the margin. Agreement between methods doesn't show that they're right.", "quantities": [{"quantity": "activation energy in the easiest direction, in eV", "methods_and_checks": ["r²SCAN forms and saddles in the DFT code, from a learned potential's search, with the other methods as single points on those structures, scaled to their own lattices. They're at 0 K, with one defect in a small periodic cell. Each activation energy counts from the lowest state in its own cell, so an interface that binds the mover can have a higher one than the crystal and still carry more. H, B, C, N and O were made to travel only as interstitials. Guests weren't tried inside the liner or cap. This sort missed its lab check, of activation energies along wires' interfaces. Differences between liners or caps were off by 0.39 eV, or 128% of their measured size. Real liners and caps are often amorphous, and ours are crystals."], "members": [{"member": "coincidence interface of Rh(111) with N-terminated TiN(111)", "r²SCAN": 1.89, "PBEsol": 2.24}, {"member": "coincidence interface of Rh(111) with O-terminated α-quartz SiO2(0001)", "note": "For Al as an interstitial, or on a site beside an interstitial Rh atom, at the interface: the host can rebuild around it into a structure that is 0.08 eV lower in r²SCAN, at the relaxations' settings. That was set aside, so its forms here are only metastable, and a route through rebuilt ones might have a lower top.", "r²SCAN": 2.36, "PBEsol": 2.4}, {"member": "coincidence interface of Rh(111) with Si-terminated 3C-SiC(111)", "r²SCAN": 2.97, "PBEsol": 3.35}, {"member": "coincidence interface of Rh(111) with Ti-terminated TiN(111)", "note": "For Al in place of Rh, with one Rh vacancy, at the interface: the host can rebuild around it into a structure that is 0.74 eV lower in r²SCAN, at the relaxations' settings. That was set aside, so its forms here are only metastable, and a route through rebuilt ones might have a lower top.", "r²SCAN": 3.2, "PBEsol": 3.39}, {"member": "coincidence interface of Rh(111) with β-Si3N4(0001)", "r²SCAN": 2.59, "PBEsol": 2.68}], "agreement": {"margin": 0.05, "all methods": {"on_each_member's_sign": {"agree": 5, "disagree": 0}, "on_each_pair's_order": {"agree": 8, "disagree": 1, "too_close_to_tell": 1}}, "PBEsol against r²SCAN": {"on_each_member's_sign": {"agree": 5, "disagree": 0}, "on_each_pair's_order": {"agree": 9, "disagree": 0, "too_close_to_tell": 1}, "mean_difference": 0.21, "mean_absolute_difference_as_percent_of_the_mean_size": 8.1, "mean_absolute_difference_in_changes_between_members_as_percent_of_their_mean_size": 29.1}}}, {"quantity": "segregation energy of the lowest state, in eV (negative where it's bound)", "methods_and_checks": ["r²SCAN forms and saddles in the DFT code, from a learned potential's search, with the other methods as single points on those structures, scaled to their own lattices. They're at 0 K, with one defect in a small periodic cell. Each activation energy counts from the lowest state in its own cell, so an interface that binds the mover can have a higher one than the crystal and still carry more. H, B, C, N and O were made to travel only as interstitials. Guests weren't tried inside the liner or cap. This sort missed its lab check, of activation energies along wires' interfaces. Differences between liners or caps were off by 0.39 eV, or 128% of their measured size. Real liners and caps are often amorphous, and ours are crystals."], "members": [{"member": "coincidence interface of Rh(111) with N-terminated TiN(111)", "r²SCAN": -0.26, "PBEsol": -0.2}, {"member": "coincidence interface of Rh(111) with O-terminated α-quartz SiO2(0001)", "note": "For Al as an interstitial, or on a site beside an interstitial Rh atom, at the interface: the host can rebuild around it into a structure that is 0.08 eV lower in r²SCAN, at the relaxations' settings. That was set aside, so its forms here are only metastable, and a route through rebuilt ones might have a lower top.", "r²SCAN": -2.57, "PBEsol": -2.48}, {"member": "coincidence interface of Rh(111) with Si-terminated 3C-SiC(111)", "r²SCAN": -0.07, "PBEsol": -0.08}, {"member": "coincidence interface of Rh(111) with Ti-terminated TiN(111)", "note": "For Al in place of Rh, with one Rh vacancy, at the interface: the host can rebuild around it into a structure that is 0.74 eV lower in r²SCAN, at the relaxations' settings. That was set aside, so its forms here are only metastable, and a route through rebuilt ones might have a lower top.", "r²SCAN": 0.02, "PBEsol": -0.03}, {"member": "coincidence interface of Rh(111) with β-Si3N4(0001)", "r²SCAN": -0.36, "PBEsol": -0.39}], "agreement": {"margin": 0.05, "all methods": {"on_each_member's_sign": {"agree": 4, "disagree": 0, "too_close_to_tell": 1}, "on_each_pair's_order": {"agree": 9, "disagree": 0, "too_close_to_tell": 1}}, "PBEsol against r²SCAN": {"on_each_member's_sign": {"agree": 4, "disagree": 0, "too_close_to_tell": 1}, "on_each_pair's_order": {"agree": 9, "disagree": 0, "too_close_to_tell": 1}, "mean_difference": 0.012, "mean_absolute_difference_as_percent_of_the_mean_size": 7.3, "mean_absolute_difference_in_changes_between_members_as_percent_of_their_mean_size": 6.8}}}, {"quantity": "activation energy in the easiest direction less the perfect crystal's, in eV"}, {"quantity": "activation energy of that mover's dilute flux in the easiest direction less the perfect crystal's, in eV (with the segregation energy counted)"}]}